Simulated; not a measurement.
{"what": "One Ar atom of 50 eV hits Si₀.₅Ge₀.₅(100)-(2×1), with one Cl on each dimer atom, along the normal, as an ion from a plasma would", "aimed_at": "point 1 of an evenly scattered sequence", "series": "Other records change one of the energy, the projectile, the angle, the aim and the surface.", "method": "Born–Oppenheimer dynamics on r²SCAN forces from plane-wave PAW DFT in VASP, at a cutoff of 400 eV, with the PAW files Si_GW, Ge_d, H_GW, Cl_h and Ar_GW, the Γ point, Gaussian smearing of 0.08 eV and no dipole correction. Our script moved the atoms by velocity Verlet, with a varying time step. The slab was relaxed in r²SCAN, to forces of 0.04 eV/Å, and starts at rest, with no thermal or zero-point motion. The Ar arrives as a neutral atom with 50 eV far from the surface, and stands for an ion that has been neutralised on its way in. The atoms at the slab's back are on weak springs, with friction and a mass of at least 16 daltons, so that they take up the shock as a deep solid would. Atoms over 6.3 Å to the side of the first contact have a weaker friction, which takes up what would have spread sideways, unless the projectile has touched them or they're off their sites. Spin-polarised states are tried as atoms come loose. They're also tried every 70 steps while a bond is broken. From 444 fs on, up to 32 more trials come every four steps while a recoil of B, C, N, O, S, Se, Mo or W that has been torn from its bonds has no moment, or has come back with a high spin (when a lower one is tried), and up to 20 of them every ten steps while a bond is broken and there's no spin. A torn recoil counts as loose. If a trial's state is lower, and the atom or group that gains the moment is loose, that gets the difference back as motion, having been pulled back by too high a state. Otherwise the difference is lost. Whatever comes clear of the slab is taken out of the cell, and its energy is corrected for the rest of its way by calculating it and the slab apart. The run ends 60 fs after the last atom had 1 eV or was on its way out, or at a limit of time or steps. It goes on for up to 510 fs after the hardest collision while a halogen, or a projectile heavier than He, is driven in and most of the energy is potential, since it may then rebound. If a bond has changed, an atom other than H is over 2 Å from its place, or the slab has gained or lost an atom, it's then relaxed with its back held, which is a sudden quench. Any fall to another spin state that VASP made by itself, between trials, counts in the total's error.", "surface": "The slab was cut from the bulk crystal, with 7 atomic layers and an H-capped back. The lowest 2 layers and their H are held. The alloy is one random arrangement, with each layer half Ge and every dimer Si–Ge, whereas Ge gathers at a real face. For this impact it was repeated sideways, to 2 times the area. The cell is Ge₅₆Si₅₆Cl₁₆H₃₂, over 245 Å², and 11.2 Å thick. Here only 64 atoms count as its back, and the rest are free.", "known_errors": "This is one trajectory, and no yield or mean. The first collision changes smoothly with the aim and the energy, but what leaves and what damage stays can change wholly with a shift of a few tenths of an Å, as a real surface's vibrations would bring. The surface is undamaged, where one under a plasma is soon disordered. The electrons stay in their ground state, so an ion's neutralisation energy and any heating of the electrons are left out. Along the part of its path that lies no more than 1 Å outside the slab, Lindhard and Scharff's formula puts the projectile's loss to them at 1.1 eV (2% of its energy), which is only a rough guide for so slow an atom. The usual cells' sizes and frictions were tested with the learned potential NEP89 and a ZBL repulsion, on 780 impacts of Ar at 25 to 75 eV on 13 surfaces, against cells of about 800 to 1,500 atoms, which for the amorphous ones were wider but no deeper. The projectile's fate was the same in 97%, and the energy that it kept differed by a mean 0.4% of the impact's. Where either cell lost an atom off its top, both lost as many in about 70%. The counts of broken bonds differed by 28% of their mean. This sort of impact hasn't been checked against measurements.", "depths": "Depths count down from the host's top, which is the highest atom of its own elements in the slab at rest, outside any loose molecule, and are negative above that. Bonds are judged by distance.", "first_atoms_near_the_line_of_flight_in_r²SCAN": [{"atom": "Cl", "depth_Å": -2.04, "off_the_line_by_Å": 0.53, "bonded_to": "1 Ge", "its_shortest_bond_Å": 2.17, "Bader_charge_e": -0.52}, {"atom": "Ge", "depth_Å": 0.01, "off_the_line_by_Å": 1.22, "bonded_to": "2 Ge, 1 Si and 1 Cl", "its_shortest_bond_Å": 2.17, "Bader_charge_e": 0.43}, {"atom": "Ge", "depth_Å": 1.21, "off_the_line_by_Å": 1.98, "bonded_to": "3 Ge and 1 Si", "its_shortest_bond_Å": 2.38, "Bader_charge_e": -0.12}, {"atom": "Si", "depth_Å": 3.93, "off_the_line_by_Å": 1.53, "bonded_to": "3 Ge and 1 Si", "its_shortest_bond_Å": 2.37, "Bader_charge_e": 0.27}], "outcome_in_r²SCAN": "The Ar is reflected, and keeps 0.93 eV (1.9% of its energy). Knocked off the top: Cl. The impact reaches the slab's back, so the slab wasn't relaxed.", "the_trajectory_in_r²SCAN": {"fs": 531, "steps": 220, "the_projectile's_greatest_depth_Å": -1.16, "its_closest_approaches_Å": {"Cl": 1.38, "Ge": 2.96, "Si": 3.02}, "falls_to_a_lower_electronic_state": ["0.48 eV at 97 fs"], "what_came_clear": [{"what": "Cl", "through": "the top", "clear_after_fs": 158, "from_depths_Å": [-2.0], "degrees_from_the_normal": 44, "cost_of_the_rest_of_its_way_when_taken_out_eV": 0.37}, {"what": "Ar", "through": "the top", "clear_after_fs": 459, "kinetic_energy_far_away_eV": 0.93, "degrees_from_the_normal": 40, "turned_by_degrees": 140, "cost_of_the_rest_of_its_way_when_taken_out_eV": 0.03}], "greatest_kinetic_energy_of_one_of_the_slab's_atoms_eV": {"Si": {"in_the_trajectory": 11.92, "from_a_head-on_collision_of_two_free_atoms": 48.48}, "Ge": {"in_the_trajectory": 26.61, "from_a_head-on_collision_of_two_free_atoms": 45.79}, "Cl": {"in_the_trajectory": 20.4, "from_a_head-on_collision_of_two_free_atoms": 49.82}}, "where_the_energy_is_at_the_end_eV": {"the_motion_of_all_that_left": 4.72, "the_motion_of_all_that_stayed": 6.62, "potential_energy": 18.14, "taken_up_by_friction": 20.25, "lost_in_changes_of_electronic_state": 0.48, "lost_by_the_total's_error": -0.21}, "some_steps": {"columns": ["fs", "the projectile's depth, Å", "its kinetic energy, eV", "its nearest atom, Å", "the slab's kinetic energy, eV", "the potential energy, eV"], "rows": [[0.8, -5.66, 50.01, "Cl 3.66", 0.0, -0.01], [5.0, -5.01, 49.93, "Cl 3.02", 0.0, 0.07], [9.2, -4.36, 48.99, "Cl 2.38", 0.01, 0.99], [13.5, -3.71, 43.0, "Cl 1.78", 0.26, 6.72], [18.5, -3.09, 20.55, "Cl 1.38", 7.11, 22.51], [27.6, -2.61, 11.72, "Cl 2.11", 16.36, 22.09], [36.2, -2.38, 12.08, "Cl 2.38", 34.18, 3.82], [75.4, -1.82, 3.24, "Cl 2.63", 29.02, 17.89], [178.9, -1.16, 0.26, "Cl 2.97", 9.22, 26.32], [345.4, -2.39, 0.43, "Cl 3.06", 7.72, 21.32], [444.4, -3.91, 0.96, "Cl 3.75", 6.52, 20.14], [486.4, null, null, null, 6.48, 19.24], [528.4, null, null, null, 6.64, 18.18]]}}, "the_hardest_collision": {"about": "The step with the greatest force on the projectile, before anything had left. Its potential energy counts from the slab at rest and the projectile far away, and is a single point in each method on r²SCAN's structures. ", "fs": 18.5, "depth_Å": -3.09, "nearest_atom": "Cl", "distance_Å": 1.38, "r²SCAN_force_eV_per_Å": 67.3, "the_projectile's_kinetic_energy_eV": 20.55, "potential_energy_eV": {"r²SCAN": 22.51, "r²SCAN+rVV10": 22.39, "PBEsol": 21.54, "RPBE": 22.61}, "the_methods'_spread": "1.07 eV, which is 2% of the impact's energy"}, "starting_structure": {"about": "36 atoms at and beneath the first contact, relaxed in r²SCAN. All places are in Cartesian Å, with x and y from the aim, and z from the host's top. The line of flight crosses x = y = 0 at z = 4.03.", "cell": [[11.067, 11.067, 0.0], [-11.067, 11.067, 0.0], [0.0, 0.0, 25.2]], "r²SCAN_gap_on_these_k-points_eV": 1.31, "atoms": ["Cl -0.28 0.45 2.04", "Cl 5.23 0.29 2.00", "Cl -5.83 0.29 2.00", "Cl -0.29 -5.15 1.97", "Cl 2.46 3.15 1.93", "Cl -3.05 -2.46 1.90", "Cl -3.00 3.23 1.90", "Cl 2.50 -2.33 1.85", "Si 2.00 3.64 0.00", "Ge -0.79 0.93 -0.01", "Si -2.51 2.70 -0.02", "Si -3.53 -1.95 -0.02", "Ge -5.28 -0.21 -0.04", "Ge 5.79 -0.21 -0.04", "Ge 0.26 5.39 -0.06", "Ge 0.26 -5.68 -0.06", "Si 2.99 -2.85 -0.07", "Ge -1.72 -0.98 -1.21", "Ge -4.33 1.70 -1.21", "Ge 3.81 4.57 -1.22", "Si 1.22 -3.83 -1.25", "Ge 1.10 1.83 -1.28", "Si -1.58 4.45 -1.30", "Si -4.45 -3.69 -1.30", "Si 3.95 -1.10 -1.32", "Ge -0.21 -2.40 -2.53", "Si 2.55 0.37 -2.58", "Si -0.27 3.15 -2.77", "Ge -3.01 0.38 -2.78", "Si 1.16 -0.99 -3.93", "Ge -1.65 -3.79 -3.99", "Si 3.88 1.73 -4.02", "Si -1.61 1.77 -4.08", "Ge 1.11 4.50 -4.16", "Ge -4.44 -1.01 -4.16", "Ge -0.22 0.35 -5.36"]}, "run_times": ["r²SCAN relaxation in VASP (160 atoms): 1,441 s on 32 vCPUs (AMD EPYC).", "single points of a free atom or molecule in VASP, in several spin states (r²SCAN), 2 runs (1 atoms): 28 to 32 s each on 16 vCPUs (AMD EPYC).", "a leg of a r²SCAN trajectory in VASP, 11 runs (161 atoms): 1,071 to 15,122 s each on 32 vCPUs (AMD EPYC, Intel Xeon).", "single points in VASP (r²SCAN, r²SCAN+rVV10, PBEsol, RPBE), 2 runs (160 to 161 atoms): 435 to 679 s each on 32 vCPUs (AMD EPYC).", "single points of a free atom or molecule in VASP, in several spin states (r²SCAN, r²SCAN+rVV10, PBEsol, RPBE) (1 atoms): 54 s on 16 vCPUs (AMD EPYC).", "r²SCAN single point in VASP, with Bader's charges by critic2 (160 atoms): 455 s on 32 vCPUs (AMD EPYC)."]}